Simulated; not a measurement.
{"formula": "FrAgThS3", "space_group": "Cmcm", "property": "effective masses", "method": {"name": "r²SCAN+rVV10 without spin–orbit coupling or phonons, as the bare bands' conductivity masses, averaged over each edge's carriers at 300 K", "program": "The DFT code and BoltzTraP2 26.3.1", "known_error": "We have no test on the bands of thorium, whose masses depend strongly on the functional."}, "notes": ["A carrier's mass is the harmonic mean over directions.", "The distance to the next band is the least at one k-point, among the states within 0.1 eV of the edge.", "In reality an actinide's 5f bands are much changed by spin–orbit coupling and by correlation, which are left out, so the figures for any edge that is made of them are only a rough guide.", "Coordinates of k are in the reciprocal axes of the conventional cell.", "The remaining notes are on the crystal's structure and ground state.", "Nearly all the compounds of Fr from which the hull is built are copies of like elements' compounds, so a missing competing phase is likelier than usual.", "r²SCAN+rVV10 puts Cu's and Ag's filled d levels too high, so such a compound's gap is typically 0.6 to 1.1 eV too narrow, and can close."], "structure": {"cell": {"a": 4.213, "b": 15.404, "c": 10.75}, "sites": [["Fr", "4c", 0, 0.2587, 0.25], ["Ag", "4c", 0, 0.5423, 0.25], ["Th", "4a", 0, 0, 0], ["S", "4c", 0, 0.9454, 0.25], ["S", "8f", 0, 0.3828, 0.5426]], "relaxed_in": "r²SCAN+rVV10", "starting_structure": "a guess, made by putting other elements into another crystal's structure, with its cell estimated from like compounds, by learned potentials and a fit to DFT's volumes"}, "values": {"electron_mass_mₑ": 1.3, "electron_masses_by_direction_mₑ": {"along a": 0.7, "along b": 2.2, "along c": 2.9}, "electron_density_of_states_mass_mₑ": 1.6, "effective_density_of_conduction_states_at_300_K_per_cm3": 5.3e+19, "conduction_bottom_at": "zone-boundary point k = (0, 1, 0)", "distance_to_the_next_conduction_band_eV": 0.0, "hole_mass_mₑ": 1.3, "hole_masses_by_direction_mₑ": {"along a": 1.1, "along c": 1.2, "along b": 2.1}, "hole_density_of_states_mass_mₑ": 2.2, "effective_density_of_valence_states_at_300_K_per_cm3": 8e+19, "valence_top_at": "near k = (0, 1, 0.33)", "distance_to_the_next_valence_band_eV": 0.0}, "ground_state": {"method": "r²SCAN+rVV10", "program": "dft", "energy_above_hull_meV_per_atom": 0, "magnetic_order": "none"}, "run_times": {"this_property": ["r²SCAN+rVV10 single point with band energies, 6 runs (12 atoms, 48 k-points): from 18 s (bands at 162 k-points) to 52 s (bands at 320 k-points) on 16 vCPUs, summing to 2.8 min.", "r²SCAN+rVV10 single point with band energies (12 atoms, 48 k-points, bands at 1 k-point): 48 s on 4 vCPUs (Intel Xeon).", "BoltzTraP2, band interpolation and Boltzmann transport (12 atoms, 8 bands, 626 irreducible k-points): 15 s on 4 vCPUs (AMD EPYC).", "Together these used 48 vCPU-minutes."]}}